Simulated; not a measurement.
{"formula": "Pt9Si2Sb", "space_group": "P4/mmm", "property": "orbital make-up of the electronic states", "method": {"name": "r²SCAN, with Löwdin's projections of the states", "program": "our DFT code", "known_error": "In our tests on 61 crystals, our DFT code and VASP agreed within 0.05 eV on a centre and 1 point on a share nine times in ten, but another choice of orbitals often changes a share by 10 to 60% of itself, and typically moves a centre by 0.1 eV, or by 0.3 for an early metal's d and 0.7 for a metal's p."}, "notes": ["Our DFT code projects the states on free atoms' orbitals, made orthogonal by Löwdin's method, and our own script averages over energy, so counts and shares are approximate.", "A shell's centre is the mean energy of the middle 80% of its filled states, over all its element's atoms, and its marks are the means around their 10% and 90% points. Its count includes its share of the bonds, so a formally empty shell has one too.", "Energies are from the Fermi level, and states are counted down to −12 eV, or −17 for Si 3p, Sb 5s and Sb 5p. A shell may have gaps between its marks, so its centre is a mean and needn't be a level. Weight in a distant band can pull a mark far out, and the centre too.", "Densities of states are of both spins, and are converged to about 5%, except beside narrow peaks and in dips. Those at the Fermi level are averaged over about 0.1 eV, so beside a steep edge they take in its tail.", "The rest of the states lies in shells that aren't named, such as most elements' outer s, or in no orbital, as between the atoms. Most metals' empty p shells aren't projected on, so their neighbours' counts and shares take in part of that weight.", "These states are calculated without spin–orbit coupling, which would split Pt 5d and Sb 5p."], "structure": {"cell": {"a": 3.953, "c": 11.758}, "sites": [["Pt", "1a", 0, 0, 0], ["Pt", "2e", 0, 0.5, 0.5], ["Pt", "2g", 0, 0, 0.3392], ["Pt", "4i", 0, 0.5, 0.18], ["Si", "2h", 0.5, 0.5, 0.3393], ["Sb", "1c", 0.5, 0.5, 0]], "relaxed_in": "r²SCAN", "starting_structure": "a guess, made by putting other elements into a known structure and scaling its cell"}, "values": {"filled_shells": {"Pt 5d": {"electrons_per_atom": 9.0, "centre_eV": -3.99, "lower_mark_eV": -6.7, "upper_mark_eV": -1.5}, "Si 3p": {"electrons_per_atom": 2.6, "centre_eV": -6.08, "lower_mark_eV": -8.3, "upper_mark_eV": -2.8}, "Sb 5s": {"electrons_per_atom": 1.7, "centre_eV": -10.75, "lower_mark_eV": -13.0, "upper_mark_eV": -2.3}, "Sb 5p": {"electrons_per_atom": 3.0, "centre_eV": -6.3, "lower_mark_eV": -8.5, "upper_mark_eV": -2.5}}, "states_at_the_fermi_level_per_eV_per_atom": 0.49, "mean_states_per_eV_per_atom_in_ranges_from_the_fermi_level": {"−1.5 to 0 eV": 0.41, "−0.3 to 0 eV": 0.46, "0 to 0.3 eV": 0.55, "0 to 1.5 eV": 0.55}, "shares_at_the_fermi_level_percent": {"Pt 5d": 76, "Sb 5p": 10, "Si 3p": 9, "Sb 5s": 1, "the rest": 5}, "states_at_the_fermi_level_per_eV_per_atom_of_its_element": {"Pt 5d": 0.5, "Si 3p": 0.26, "Sb 5s": 0.08, "Sb 5p": 0.56}}, "ground_state": {"method": "r²SCAN", "program": "our DFT code", "energy_above_hull_meV_per_atom": 262, "magnetic_order": "none"}, "notes_on_the_results": {"notes": ["Within 1.5 eV of the Fermi level the density of states, per eV and atom and averaged over about 0.1 eV, is highest (0.91) at +0.50 eV. It stays above half of that from −0.62 to +0.78 eV. Within 1.5 eV of the Fermi level it is lowest (0.30) at −1.15 eV."]}, "run_times": {"this_property": ["Our DFT code, r²SCAN single point with density of states (12 atoms, 243 k-points, 1,734-point k-mesh for the density of states): 20 s on 16 vCPUs (AMD EPYC)."]}}